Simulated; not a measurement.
{"formula": "Li6VAt8", "space_group": "Fm-3m", "property": "magnetic ground state among collinear orders", "method": {"name": "r²SCAN+rVV10", "program": "dft", "known_error": "On insulators without a U in our tests, it told rightly whether a magnet has a net moment or is an antiferromagnet in 124 of 135, missed measured ordered moments by 0.4 μB on average, and gave an order to 9 of 22 that really have none."}, "notes": ["The moments are spins alone, and a site's is that within a sphere whose radius is about 0.4 of its atom's shortest bond.", "The values with spin–orbit coupling rest on a further run, with no atom moved and the spins started along c. All the others leave it out.", "Nearly all the compounds of At from which the hull is built are copies of like elements' compounds, so a missing competing phase is likelier than usual.", "Spin–orbit coupling, left out unless a result names it, is strong in At. In our r²SCAN tests it raised four astatides' formation energies by 0.2 eV per At atom, lowered KAtF₄'s by as much, and narrowed the astatides' gaps by up to 0.9 eV.", "Without a U, the gap in r²SCAN+rVV10 of a compound with moments on an open d shell can be several times too narrow.", "With spin–orbit coupling a gap in r²SCAN+rVV10 is usually too narrow, so it needn't be nearer the real one than the gap without."], "caution": "Some of these results are doubtful; see the notes after them.", "structure": {"cell": {"a": 12.245}, "sites": [["Li", "24d", 0, 0.25, 0.25], ["V", "4a", 0, 0, 0], ["At", "8c", 0.25, 0.25, 0.25], ["At", "24e", 0.2432, 0, 0]], "relaxed_in": "r²SCAN+rVV10", "starting_structure": "a guess, made by putting other elements into another crystal's structure, with its cell estimated from like compounds, by learned potentials and a fit to DFT's volumes"}, "values": {"magnetic_order": "antiferromagnetic", "kind_of_order_is_decided_in_this_method": true, "net_moment_μB_per_formula_unit": 0.0, "site_moments_μB": {"V": [2.75, -2.75]}, "with_spin_orbit": {"sizes_of_spin_moments_μB": {"V": 2.76}}, "without_it_on_the_same_k_points": {"sizes_of_spin_moments_μB": {"V": 2.75}}, "list_of_orders": [{"order": "the ground state's order (spins opposed in 2/3 of the V–V pairs at 8.66 Å)", "energy_meV_per_magnetic_atom": -0.9}, {"order": "spins opposed in half of the V–V pairs at 8.66 Å", "energy_meV_per_magnetic_atom": -0.7}, {"order": "parallel spins", "energy_meV_per_magnetic_atom": 0}, {"order": "no moments", "energy_meV_per_magnetic_atom": 2800}]}, "ground_state": {"method": "r²SCAN+rVV10", "program": "dft", "energy_above_hull_meV_per_atom": 5}, "notes_on_the_results": {"notes": ["By their coarse meshes of k-points, the list's energies can be several meV off.", "Spins are opposed in 2/3 of the V–V pairs at 8.66 Å and in none at 12.24 Å. The spins form alternating (100) layers, 6.1 Å apart. With its spins parallel, the net moment is 3.00 μB per formula unit, which counts the spin outside the spheres too. The spins lie 8.7 Å or more apart and hardly couple, so they would be paramagnetic at all but the lowest temperatures.", "This is the lowest state found from four collinear starts. The list's distances and energies, per V, are from rougher runs with fewer k-points, on the structure relaxed from parallel spins. With the full k-points, and relaxed only where that promised a gain, this state lies 1.1 meV per V below parallel spins. Relaxing this order promised next to no gain, so its structure is the one to which the parallel start relaxed. In the list, the state at +2800 is a metal.", "The ground state's band edges weren't searched for again with spin–orbit coupling, so its gap with that may be too wide."]}}